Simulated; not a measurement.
{"property": "local vibrational modes of a defect", "host": "tetragonal SrTiO₃", "formula": "SrTiO3", "defect": "a vacancy of Ti paired with an interstitial H", "symbol": "v_Ti–H_i", "charge": "-3", "space_group_of_the_host": "I4/mcm", "series": ["Local modes of an interstitial H paired with another defect, in tetragonal SrTiO₃", "Local modes of v_Ti–H_i in tetragonal SrTiO₃, by charge", "Local modes of v_Ti–H_i(-3) across hosts"], "method": "Every value is calculated by DFT, and not measured, in the plane-wave PAW program VASP 6.6.1, and is in the meta-GGA r²SCAN unless it's under another method's name. The cell has 70 sites, on the lattice of r²SCAN in our DFT code, with one mean-value k-point, a cutoff of 500 eV and the PAW files H_GW, O_GW_new, Sr_sv_GW and Ti_sv_GW. Its charge has a uniform background, and its forces no correction for that. Each run began with a rough one in PBEsol, from neutral atoms, whose mismatch in charge can set off a BRMIX warning there. The form and spin that it starts from were the lowest at this charge in HSE06, in a search of many sites, shapes and spins in our DFT code, on an earlier build, in which this charge is stable for some Fermi levels. That leaves out states whose carrier spreads into the host's bands. Such a search misses a lower form in about 4% of cases. r²SCAN relaxed that start, and moved the light atom (H#1) by ±0.02 Å along three axes. The other force constants began as the perfect supercell's in r²SCAN, with guessed springs for new bonds. Those that a local mode needs were then calculated, by further moves along it, until at least 95% of it lay along calculated moves. That analysis is by our own code. To compare methods, the screened hybrid HSE06 and the GGAs PBEsol and RPBE were each set to relax the defect in that cell, and to move it there along the highest of those modes, up to three (only the highest of a degenerate set), allowing for a small change in their shape. All keep that one lattice. Each method's own would change its values. A stretch's anharmonic levels solve Schrödinger's equation on r²SCAN's curve along that mode alone. That leaves out its coupling to bends, rotation and the neighbours' own motion, which matters most for H between two atoms or in a strong hydrogen bond. There is no dispersion term, spin–orbit coupling, temperature or zero-point expansion of the lattice.", "lab_check": "For modes of H, r²SCAN passed a check against 43 measured lines, mostly stretches, in Si, Ge, III–V and II–VI compounds and oxides. Taking the anharmonic fundamental where one is given, it was 3.3% off on average and 12% at worst, and its changes between defects in one host were 15% off, with the right sign in all 61 that were over 3%. Ten of those stretches have only a harmonic value, which was 5% too high on average. With the same anharmonic shifts, HSE06 was about 4% off (mostly too high), PBEsol 6% (mostly too low) and RPBE 3%. Over both H and heavier atoms, 45 isotope shifts were 4.6% off. Most of the measured lines were read in abstracts, reviews and tables, and no mode in a gap of the host's bands was among them.", "known_error": "In 95 defects in oxides, nitrides and other crystals with wide gaps, a cell of about twice this size changed local modes by 0.5% on average and 2.6% at most, but for one that relaxed otherwise. A 2×2×2 k-mesh changed those of about 120 defects by 0.2% on average and 3% at most. Harder PAW files at 950 eV changed 115 defects' modes by 0.5% on average and 7% at most. Moving every atom changed three defects' by at most 0.2%. A mode near a band's edge can count as local in one cell and not in another, and one can be missed if it's weakly localised, above all in a gap, or if it lies mostly on a displaced neighbour. Under 1,000 cm⁻¹ HSE06's values, which come from its forces, are now and then rough. ", "definitions": "A local mode here lies outside the perfect crystal's phonon bands (over 1% above their top, or in a gap and 2.5% clear of them), and has at least 30% of its kinetic energy on the light atoms and their neighbours. The defect's other atoms may have modes of their own, which are given apart, and only where they were calculated and lie over 2% above the bands. The point group is that of the atoms within about 3 Å of the defect, to 0.05 Å. Modes that it makes degenerate are given as one, at their mean, since the cell's shape and its k-points can split them, and can lower the point group too. Wavenumbers are harmonic unless they're called anharmonic, and are for each element's commonest isotope. Whether a mode shows in infrared absorption or Raman scattering isn't calculated. A light atom's force constants and own wavenumbers are with every other atom held, along its three principal axes, and aren't lines of a spectrum. Its quartiles are those of the wavenumbers among which its kinetic energy along that axis is shared once all atoms move. Inside the host's bands these are rough, since they rest mostly on the perfect crystal's force constants, and are no sharp lines. A small v is a vacancy.", "notes": ["In r²SCAN the perfect supercell has unstable modes, down to 100i cm⁻¹, so the host may itself distort about the defect."], "structure_in_r²SCAN": {"shape": "One H lies between the sites, with 1 O at 0.97 Å. A 6-fold site of Ti is empty, 1.00 Å from the H.", "point_group": "C1, but within 0.15 Å of Cs", "atoms_Å": {"H#1": "0.000 0.000 0.000", "O#2": "-0.857 -0.457 -0.046", "O#3": "1.980 -0.888 -0.044"}, "largest_force_left_eV/Å": 0.007}, "electrons_in_r²SCAN": {"net_spin_μB": 0, "least_gap_within_one_spin_at_the_k_point_eV": 2.84, "energies_of_other_net_spins_above_it_unrelaxed_eV": {"2 μB": 2.82}}, "top_of_the_host's_phonon_bands_in_r²SCAN": "837 cm⁻¹, from the force constants of a perfect cell of 130 sites. Those lack the long-range field of the longest longitudinal optical waves, which may lie higher, or in a gap. Without that field a gap among the optical bands can also close, and a mode in it then isn't listed.", "local_modes": [{"r²SCAN_wavenumber_cm⁻¹": 3612, "degeneracy": 1, "lies": "332% above the host's phonon bands", "motion": "It mainly stretches O#2–H#1.", "shares_of_its_kinetic_energy": {"H#1": 0.94, "O#2": 0.06}, "moves_for_a_longest_of_1": {"H#1": "0.88 0.48 0.05", "O#2": "-0.06 -0.03 0.00"}, "changes_of_bonds_with_those_moves": {"H#1–O#2": 1.06}, "direction_of_H#1's_move": "87° from the c axis", "isotopes_in_r²SCAN": [{"change": "D in place of H at H#1", "wavenumber_cm⁻¹": 2630, "shift_cm⁻¹": -982.1, "ratio_of_H's_to_D's": 1.373}, {"change": "¹⁸O in place of ¹⁶O at O#2", "wavenumber_cm⁻¹": 3600, "shift_cm⁻¹": -11.8}], "anharmonic_in_r²SCAN": {"fundamental_cm⁻¹": 3430, "change_from_the_harmonic_%": -5.0, "first_overtone_cm⁻¹": 6671, "fundamental_with_D_cm⁻¹": 2534, "ratio_of_H's_to_D's": 1.354, "change_in_O#2–H#1_in_Å_and_energy_in_eV": ["-0.253 2.916", "-0.126 0.499", "0.000 0.000", "0.126 0.271", "0.253 0.827", "0.379 1.438", "0.505 1.998"]}, "by_method_cm⁻¹": {"r²SCAN": 3612, "HSE06": 3686, "PBEsol": 3441, "RPBE": 3537}, "methods'_range_as_%_of_their_mean": 6.9}], "light_atoms_in_r²SCAN": [{"atom": "H#1", "neighbours_Å": {"O#2": 0.972}, "nearest_N_O_or_F_that_it_faces": "O#3, at 2.17 Å from it and 2.87 Å from O#2, with an angle of 128° at the H", "principal_axes": [{"axis": "-0.88 -0.48 -0.05", "force_constant_eV/Å²": 45.6, "own_wavenumber_cm⁻¹": 3506, "quartiles_cm⁻¹": [3610, 3610, 3610]}, {"axis": "0.13 -0.33 0.93", "force_constant_eV/Å²": 1.47, "own_wavenumber_cm⁻¹": 630, "quartiles_cm⁻¹": [670, 670, 670]}, {"axis": "-0.46 0.81 0.35", "force_constant_eV/Å²": 1.44, "own_wavenumber_cm⁻¹": 623, "quartiles_cm⁻¹": [670, 670, 670]}], "harmonic_zero_point_energy_saved_by_D_meV": 84}], "bonds_by_method_Å": {"H#1–O#2": {"r²SCAN": 0.972, "HSE06": 0.968, "PBEsol": 0.987, "RPBE": 0.977}, "H#1···O#3": {"r²SCAN": 2.171, "HSE06": 2.174, "PBEsol": 2.153, "RPBE": 2.118}}, "host_crystal": {"primitive_cell_Å": ["-5.5178 0.0000 0.0000", "0.0000 -5.5178 0.0000", "2.7589 2.7589 3.9129"], "supercell_matrices": {"70 sites": [[0, -1, 1], [2, 0, 1], [1, 2, 2]]}}, "run_times": ["r²SCAN relaxation, force constants and local modes, in VASP, in the small cell (70 atoms): 5,402 s on 16 vCPUs (Intel Xeon).", "HSE06 relaxation and displacements, in VASP, in the small cell (70 atoms): 4,578 s on 32 vCPUs (AMD EPYC).", "PBEsol relaxation and displacements, in VASP, in the small cell (70 atoms): 2,488 s on 16 vCPUs (Intel Xeon).", "RPBE relaxation and displacements, in VASP, in the small cell (70 atoms): 1,250 s on 16 vCPUs (AMD EPYC).", "r²SCAN single point at another spin, in VASP, in the small cell (70 atoms): 292 s on 16 vCPUs (AMD EPYC)."]}